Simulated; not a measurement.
{"title": "Diffusion of Mo through WC, as an interstitial", "series": ["Guests in WC, between the sites", "Mo in conducting carbides, between the sites"], "method": "Plane-wave PAW DFT in our DFT code, in a neutral periodic cell of the ideal crystal, of fixed size, at 0 K, with no zero-point energy or spin–orbit coupling. The learned potential PET-OMat-S 1.0 proposed starting structures, and gives none of the values. r²SCAN relaxed them with quicker settings: a 2×2×2 k-mesh, a smearing of 0.2 eV, coarser grids, larger cores for a host's late metals, and plane waves that fade out around 390 eV. r²SCAN's energies are single points at those structures, on a 6×6×6 mesh (interpolated from a coarser one) with that cutoff at 450 eV and a search for lower electronic and magnetic states, and are extrapolated from a smearing of 0.1 eV to none. PBEsol, RPBE and optB86b-vdW gave single points on the coarse mesh, with spin only where r²SCAN has moments and with those structures stretched to each one's own lattice, and take r²SCAN's correction for the mesh. HSE06 did likewise at r²SCAN's lattice, for r²SCAN's lowest form and highest saddle alone, though a hybrid on so coarse a mesh is unreliable in a conductor.", "search": "The potential found 29 forms and tried 162 paths between them. r²SCAN then made 27 relaxations, screened the saddles that could matter by single points, and made 21 climbing-image elastic bands, from bent starts. No saddle's vibrations were calculated. The search lets the guest push out a host atom that stays near, but adds no other defect to the ideal crystal. This is diffusion through the perfect lattice, while in a real film grain boundaries are often much faster.", "definitions": "The migration barrier is the highest saddle of the lowest path found on which the guest can travel without end, over the defect's lowest form. The highest saddle over the guest's own element is the solution energy plus the barrier. The guest comes from body-centred cubic Mo. The host's formation energy takes its carbon from diamond. A relaxation volume is by how much the defect would swell the crystal at a fixed shape (which the bulk modulus also assumes), and directions are on the conventional cell's three axes.", "known_errors": "Interstitials' barriers in compounds haven't been checked against measurements. In tests, a final mesh 1.6 times as dense moved 9 barriers by 0.01 eV on average (0.4% of their size, and 0.03 eV at most), and 21 vacancies' formation energies by 0.03 eV on average (1.4% of their size, and 0.13 eV at most). Cells of twice the size moved 14 barriers by 0.09 eV on average (3.0% of their size, and 0.39 eV at most), and 12 vacancies' formation energies by 0.07 eV on average (2.3% of their size, and 0.29 eV at most). VASP in our DFT code's place moved 7 barriers by 0.01 eV on average (0.3% of their size, and 0.02 eV at most), and 4 vacancies' formation energies by 0.01 eV on average (0.3% of their size, and 0.02 eV at most). The search can miss a lower path or form. Of 53 routes that a test searched again, twice as hard and with other potentials, 4 ended with a saddle or a resting form over 0.1 eV lower, and 2 with one that much higher, by up to 23% of the barrier. ", "host": {"name": "WC", "structure": "WC type", "space_group": "P-6m2 (187)", "r²SCAN lattice constants, Å": [2.913, 2.913, 2.836], "r²SCAN bulk modulus, GPa": 404, "supercell": "128 sites, at least 11.34 Å from their images", "formation energy, eV per atom": {"r²SCAN": -0.23, "PBEsol": -0.25, "RPBE": -0.2, "optB86b-vdW": -0.25}, "r²SCAN mean Bader charges, e": {"W": 1.49, "C": -1.49}, "r²SCAN chemical potentials, in eV from the pure elements'": {"W-rich": {"W": 0.0, "C": -0.46}, "C-rich": {"W": -0.46, "C": 0.0}}}, "values": {"migration barrier, eV": {"r²SCAN": 2.1, "PBEsol": 2.43, "RPBE": 2.04, "optB86b-vdW": 2.15, "HSE06": 2.22}, "solution energy, eV": {"r²SCAN": 11.41, "PBEsol": 11.0, "RPBE": 10.89, "optB86b-vdW": 11.01}, "highest saddle over the guest's own element, eV": {"r²SCAN": 13.51, "PBEsol": 13.43, "RPBE": 12.93, "optB86b-vdW": 13.16}, "directions": "That barrier is for travel within the (0 0 1) plane or any equivalent.", "migration barrier in all three dimensions (an upper bound), eV": {"r²SCAN": 3.55, "PBEsol": 4.03, "RPBE": 3.58, "optB86b-vdW": 3.71}, "agreement": "r²SCAN, PBEsol, RPBE and optB86b-vdW put the migration barrier from 2.04 to 2.43 eV, a spread of 19% of r²SCAN's value."}, "rates": {"about": "Each is log₁₀ of a rate in s⁻¹, as ν exp(−E/kT) with that functional's energy. ν is 6.6 THz, the frequency in a sine-shaped well of the limiting hop's r²SCAN height, length and mass. That leaves out the entropy and the number of equivalent hops, which can add two or more decades, and an error of 0.1 eV is 0.75 decades at 400 °C.", "one interstitial's passages over the highest saddle": {"100 °C": {"r²SCAN": -15.5, "PBEsol": -20.0, "RPBE": -14.7, "optB86b-vdW": -16.2}, "400 °C": {"r²SCAN": -2.9, "PBEsol": -5.3, "RPBE": -2.5, "optB86b-vdW": -3.3}, "800 °C": {"r²SCAN": 3.0, "PBEsol": 1.4, "RPBE": 3.2, "optB86b-vdW": 2.7}}}, "the lowest form, in r²SCAN": {"form": "The guest lies off the sites, 0.9 Å from the nearest. Empty or shared site: C (0.9 Å from the guest). An atom of C (2.2 Å from the guest) lies off the sites, 1.57 Å from an atom of C.", "guest's nearest atoms' distances, Å": {"C": [2.16, 2.22, 2.23], "W": [2.32, 2.32, 2.35, 2.35]}, "guest's Bader charge, e": 0.24, "guest's Bader volume, Å³": 12.0, "guest's moment, μB": 0.0, "relaxation volume, Å³": 19.2, "atoms around the guest (x y z from it, Å)": "C 2.10 -0.53 0.00; C -0.69 -2.10 0.00; C -2.17 0.50 0.00; W -0.81 1.50 -1.58; W -0.81 1.50 1.58; W 0.83 -1.46 -1.64; W 0.83 -1.46 1.64; W -2.16 -1.21 -1.43; W -2.16 -1.22 1.43; W 2.17 1.31 -1.44; W 2.17 1.31 1.44; C 0.76 0.47 -2.87; C 0.76 0.47 2.87; C 2.32 -2.09 0.00; C -0.72 3.06 0.00"}, "the highest saddle, in r²SCAN": {"on a hop in which": "an atom of C moves 1.65 Å, an atom of C moves 1.65 Å and the guest moves 1.34 Å", "guest's nearest atoms' distances, Å": {"C": [1.9, 2.02, 2.02], "W": [2.35, 2.35, 2.35, 2.35]}, "guest's Bader charge, e": 0.24, "guest's Bader volume, Å³": 10.7, "guest's moment, μB": 0.0, "relaxation volume, Å³": 23.9, "atoms around the guest (x y z from it, Å)": "C -0.01 -1.90 0.00; C -1.63 1.20 0.00; C 1.63 1.20 0.00; W 1.63 -0.70 1.55; W 1.63 -0.70 -1.55; W -1.63 -0.70 1.55; W -1.63 -0.70 -1.55; W 0.00 1.99 1.48; W 0.00 1.99 -1.48; C 0.00 -1.54 2.85; C 0.00 -1.54 -2.85; C 2.95 -1.52 0.00; C -2.96 -1.52 0.00; C -1.49 1.03 2.86; C -1.49 1.03 -2.86; C 1.49 1.03 2.86; C 1.49 1.03 -2.86"}, "path": {"about": "Energies here are r²SCAN's with the quicker settings, over form A, which is the lowest with the final ones. These hops can be repeated without end, and each round advances the guest by 2.91 Å along [1 1 0] on average.", "forms": {"A": {"energy, eV": 0.0, "form": "The guest lies off the sites, 0.9 Å from the nearest. Empty or shared site: C (0.9 Å from the guest). An atom of C (2.2 Å from the guest) lies off the sites, 1.57 Å from an atom of C."}}, "hops": [{"from": "A", "to": "A", "in which": "an atom of C moves 1.65 Å, an atom of C moves 1.65 Å and the guest moves 1.34 Å", "top, eV": 2.15}, {"from": "A", "to": "A", "in which": "the guest moves 1.58 Å", "top, eV": 1.76}]}, "run_times": ["r²SCAN relaxation of the perfect supercell, in our DFT code (128 atoms): 47 s on 16 vCPUs (AMD EPYC).", "r²SCAN single points at the full cutoff, on the fine mesh with a search for lower electronic states, and on the coarse mesh, in our DFT code, 4 runs (128 to 129 atoms): 473 to 766 s each on 16 vCPUs (AMD EPYC).", "single points in PBEsol, RPBE, optB86b-vdW, in our DFT code, 2 runs (128 to 129 atoms): 138 to 353 s each on 8 vCPUs (AMD EPYC).", "relaxations of a reference crystal or molecule in each functional, in our DFT code, 8 runs (1 to 8 atoms): 5 to 17 s each on 8 vCPUs (AMD EPYC).", "a search for forms and paths with the learned potential PET-OMat-S 1.0, which only proposes structures (129 atoms): 3,160 s on 8 vCPUs (Intel Xeon).", "a stretch of the search for the lowest path, which is many r²SCAN relaxations and elastic bands, in our DFT code, 7 runs (129 atoms): 995 to 3,598 s each on 16 vCPUs (AMD EPYC).", "single points in HSE06, in our DFT code (129 atoms): 43 s on one H200."]}